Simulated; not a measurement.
{"series": "Ordered monolayers: R–PO(OH)₂ → RPO₃H* + ½ H₂; bare Cu(100); 3.94 molecules per nm²", "what_changes": "the tail", "about": "These values are gathered from the members' own records, and the series may have further members that aren't given here. A pair of members is compared in the methods that have both. The methods disagree on it if two put it in opposite orders, each by more than any stated margin, and it's otherwise too close to tell if one is within that margin. Signs are counted likewise. A percentage is null where the mean size is within the margin. Agreement between methods doesn't show that they're right.", "quantities": [{"quantity": "the energy of the equation, per molecule, in eV", "methods_and_checks": ["Plane-wave PAW DFT in VASP 6.6.1, at 0 K with no vibrations. rev-vdW-DF2 relaxed the structures, and r²SCAN+rVV10, optB88-vdW and BEEF-vdW are single points on those. These calculations missed our marks against measured monolayers, as their changes of work function are off by 69 to 87%, mostly too negative, and their energies are unchecked. A second, harder search of 55 random layers found a packing over 0.1 eV lower for 3 of them, by up to 0.3 eV (16%). It moved their changes of work function, which depend strongly on the packing, by about 0.14 eV (12%) on average, and by up to 1.6 eV."], "members": [{"member": "R = ethyl", "rev-vdW-DF2": -1.74, "r²SCAN+rVV10": -2.06, "optB88-vdW": -1.95, "BEEF-vdW": -1.32}, {"member": "R = butyl", "rev-vdW-DF2": -1.89, "r²SCAN+rVV10": -2.19, "optB88-vdW": -2.16, "BEEF-vdW": -1.45}, {"member": "R = pentafluorophenyl", "rev-vdW-DF2": -2.07, "r²SCAN+rVV10": -2.47, "optB88-vdW": -2.42, "BEEF-vdW": -1.63}, {"member": "R = phenyl", "rev-vdW-DF2": -2.04, "r²SCAN+rVV10": -2.39, "optB88-vdW": -2.29, "BEEF-vdW": -1.54}, {"member": "R = octyl", "rev-vdW-DF2": -2.18, "r²SCAN+rVV10": -2.5, "optB88-vdW": -2.58, "BEEF-vdW": -1.63}, {"member": "R = 11-aminoundecyl", "rev-vdW-DF2": -2.55, "r²SCAN+rVV10": -2.88, "optB88-vdW": -3.09, "BEEF-vdW": -1.93}, {"member": "R = undec-10-enyl", "rev-vdW-DF2": -2.45, "r²SCAN+rVV10": -2.77, "optB88-vdW": -2.94, "BEEF-vdW": -1.9}, {"member": "R = undecyl", "rev-vdW-DF2": -2.44, "r²SCAN+rVV10": -2.76, "optB88-vdW": -2.96, "BEEF-vdW": -1.87}, {"member": "R = 12,12,12-trifluorododecyl", "rev-vdW-DF2": -2.62, "r²SCAN+rVV10": -2.96, "optB88-vdW": -3.2, "BEEF-vdW": -2.05}, {"member": "R = biphenyl-4-yl", "rev-vdW-DF2": -2.46, "r²SCAN+rVV10": -2.81, "optB88-vdW": -2.85, "BEEF-vdW": -1.9}, {"member": "R = dodecyl", "rev-vdW-DF2": -2.52, "r²SCAN+rVV10": -2.86, "optB88-vdW": -3.08, "BEEF-vdW": -1.88}, {"member": "R = octadecyl", "rev-vdW-DF2": -3.06, "r²SCAN+rVV10": -3.41, "optB88-vdW": -3.83, "BEEF-vdW": -2.26}], "agreement": {"margin": 0.1, "all methods": {"on_each_member's_sign": {"agree": 12, "disagree": 0}, "on_each_pair's_order": {"agree": 50, "disagree": 0, "too_close_to_tell": 16}}, "r²SCAN+rVV10 against rev-vdW-DF2": {"on_each_member's_sign": {"agree": 12, "disagree": 0}, "on_each_pair's_order": {"agree": 53, "disagree": 0, "too_close_to_tell": 13}, "mean_difference": -0.337, "mean_absolute_difference_as_percent_of_the_mean_size": 14.4, "mean_absolute_difference_in_changes_between_members_as_percent_of_their_mean_size": 6.5}, "optB88-vdW against rev-vdW-DF2": {"on_each_member's_sign": {"agree": 12, "disagree": 0}, "on_each_pair's_order": {"agree": 54, "disagree": 0, "too_close_to_tell": 12}, "mean_difference": -0.444, "mean_absolute_difference_as_percent_of_the_mean_size": 19.0, "mean_absolute_difference_in_changes_between_members_as_percent_of_their_mean_size": 45.4}, "BEEF-vdW against rev-vdW-DF2": {"on_each_member's_sign": {"agree": 12, "disagree": 0}, "on_each_pair's_order": {"agree": 50, "disagree": 0, "too_close_to_tell": 16}, "mean_difference": 0.555, "mean_absolute_difference_as_percent_of_the_mean_size": 23.8, "mean_absolute_difference_in_changes_between_members_as_percent_of_their_mean_size": 27.6}}}, {"quantity": "the change of work function, in eV", "methods_and_checks": ["Plane-wave PAW DFT in VASP 6.6.1, at 0 K with no vibrations. rev-vdW-DF2 relaxed the structures, and r²SCAN+rVV10, optB88-vdW and BEEF-vdW are single points on those. These calculations missed our marks against measured monolayers, as their changes of work function are off by 69 to 87%, mostly too negative, and their energies are unchecked. A second, harder search of 55 random layers found a packing over 0.1 eV lower for 3 of them, by up to 0.3 eV (16%). It moved their changes of work function, which depend strongly on the packing, by about 0.14 eV (12%) on average, and by up to 1.6 eV."], "members": [{"member": "R = ethyl", "rev-vdW-DF2": -1.31, "r²SCAN+rVV10": -1.34, "optB88-vdW": -1.26, "BEEF-vdW": -1.12}, {"member": "R = butyl", "rev-vdW-DF2": -1.32, "r²SCAN+rVV10": -1.34, "optB88-vdW": -1.23, "BEEF-vdW": -1.14}, {"member": "R = pentafluorophenyl", "rev-vdW-DF2": -0.07, "r²SCAN+rVV10": -0.15, "optB88-vdW": -0.03, "BEEF-vdW": 0.14}, {"member": "R = phenyl", "rev-vdW-DF2": -1.77, "r²SCAN+rVV10": -1.83, "optB88-vdW": -1.74, "BEEF-vdW": -1.6}, {"member": "R = octyl", "rev-vdW-DF2": -1.43, "r²SCAN+rVV10": -1.46, "optB88-vdW": -1.39, "BEEF-vdW": -1.26}, {"member": "R = 11-aminoundecyl", "rev-vdW-DF2": -2.37, "r²SCAN+rVV10": -2.42, "optB88-vdW": -2.37, "BEEF-vdW": -2.17}, {"member": "R = undec-10-enyl", "rev-vdW-DF2": -1.1, "r²SCAN+rVV10": -1.12, "optB88-vdW": -1.07, "BEEF-vdW": -0.92}, {"member": "R = undecyl", "rev-vdW-DF2": -1.32, "r²SCAN+rVV10": -1.35, "optB88-vdW": -1.34, "BEEF-vdW": -1.14}, {"member": "R = 12,12,12-trifluorododecyl", "rev-vdW-DF2": -0.03, "r²SCAN+rVV10": -0.04, "optB88-vdW": 0.03, "BEEF-vdW": 0.16}, {"member": "R = biphenyl-4-yl", "rev-vdW-DF2": -1.35, "r²SCAN+rVV10": -1.41, "optB88-vdW": -1.33, "BEEF-vdW": -1.18}, {"member": "R = dodecyl", "rev-vdW-DF2": -1.4, "r²SCAN+rVV10": -1.43, "optB88-vdW": -1.31, "BEEF-vdW": -1.23}, {"member": "R = octadecyl", "rev-vdW-DF2": -1.45, "r²SCAN+rVV10": -1.47, "optB88-vdW": -1.45, "BEEF-vdW": -1.28}], "agreement": {"margin": 0.3, "all methods": {"on_each_member's_sign": {"agree": 10, "disagree": 0, "too_close_to_tell": 2}, "on_each_pair's_order": {"agree": 38, "disagree": 0, "too_close_to_tell": 28}}, "r²SCAN+rVV10 against rev-vdW-DF2": {"on_each_member's_sign": {"agree": 10, "disagree": 0, "too_close_to_tell": 2}, "on_each_pair's_order": {"agree": 39, "disagree": 0, "too_close_to_tell": 27}, "mean_difference": -0.0367, "mean_absolute_difference_as_percent_of_the_mean_size": 2.9, "mean_absolute_difference_in_changes_between_members_as_percent_of_their_mean_size": 3.5}, "optB88-vdW against rev-vdW-DF2": {"on_each_member's_sign": {"agree": 10, "disagree": 0, "too_close_to_tell": 2}, "on_each_pair's_order": {"agree": 38, "disagree": 0, "too_close_to_tell": 28}, "mean_difference": 0.0358, "mean_absolute_difference_as_percent_of_the_mean_size": 3.2, "mean_absolute_difference_in_changes_between_members_as_percent_of_their_mean_size": 5.9}, "BEEF-vdW against rev-vdW-DF2": {"on_each_member's_sign": {"agree": 10, "disagree": 0, "too_close_to_tell": 2}, "on_each_pair's_order": {"agree": 39, "disagree": 0, "too_close_to_tell": 27}, "mean_difference": 0.182, "mean_absolute_difference_as_percent_of_the_mean_size": 14.6, "mean_absolute_difference_in_changes_between_members_as_percent_of_their_mean_size": 2.2}}}]}